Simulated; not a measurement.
{"series": "Adsorption of compounds of W on chlorinated monoclinic HfO₂(-111), with 2.3 terminal Cl and 6.9 bridging Cl per nm²", "what_changes": "the ligands", "about": "These values are gathered from the members' own records, and the series may have further members that aren't given here. A pair of members is compared in the methods that have both. The methods disagree on it if two put it in opposite orders, each by more than any stated margin, and it's otherwise too close to tell if one is within that margin. Signs are counted likewise. A percentage is null where the mean size is within the margin. Agreement between methods doesn't show that they're right.", "quantities": [{"quantity": "adsorption energy, in eV", "methods_and_checks": ["Plane-wave PAW DFT, with one adsorbate in a periodic slab's cell. A learned potential proposed the poses, r²SCAN+rVV10 relaxed the best, and the other functionals took its lowest structure, which they relaxed again on metals and left as it was elsewhere, so another form may be lower in them. Each value is for the lowest structure found in which the adsorbate stays whole, counted from the clean slab and the free adsorbate, and is negative for binding. A member that reacted in every start, or in effect in its lowest structure, is missing. Reactions weren't searched for and no barrier was calculated, so a member with no remark on a lower product may be only metastable too. Members can also differ in their cell, as each one's coverage shows, and unlike surfaces in their slab's thickness and in how fully they're ended."], "members": [{"member": "WCl5", "note": "0.8 per nm²; W bonded to the surface's Cl at 2.71 Å; its class is unchecked against measurements", "r²SCAN+rVV10": -0.65, "rev-vdW-DF2": -0.54, "RPBE-D3": -0.52, "HSE06-D3": -0.93, "ωB97M-V": -0.75}, {"member": "WF6", "note": "0.8 per nm²; no bond to the surface; its class is unchecked against measurements", "r²SCAN+rVV10": -0.32, "rev-vdW-DF2": -0.24, "RPBE-D3": -0.3, "HSE06-D3": -0.42, "ωB97M-V": -0.33}, {"member": "W(CO)6", "note": "0.8 per nm²; no bond to the surface; its class is unchecked against measurements", "r²SCAN+rVV10": -0.49, "rev-vdW-DF2": -0.39, "RPBE-D3": -0.46, "HSE06-D3": -0.63, "ωB97M-V": -0.55}, {"member": "W(NtBu)2(NMe2)2", "note": "0.6 per nm²; no bond to the surface; its class is unchecked against measurements", "r²SCAN+rVV10": -0.83, "rev-vdW-DF2": -0.74, "RPBE-D3": -0.84, "HSE06-D3": -1.05, "ωB97M-V": -0.97}], "agreement": {"margin": 0.05, "all methods": {"on_each_member's_sign": {"agree": 4, "disagree": 0}, "on_each_pair's_order": {"agree": 6, "disagree": 0}}, "rev-vdW-DF2 against r²SCAN+rVV10": {"on_each_member's_sign": {"agree": 4, "disagree": 0}, "on_each_pair's_order": {"agree": 6, "disagree": 0}, "mean_difference": 0.095, "mean_absolute_difference_as_percent_of_the_mean_size": 16.6, "mean_absolute_difference_in_changes_between_members_as_percent_of_their_mean_size": 5.9}, "RPBE-D3 against r²SCAN+rVV10": {"on_each_member's_sign": {"agree": 4, "disagree": 0}, "on_each_pair's_order": {"agree": 6, "disagree": 0}, "mean_difference": 0.0425, "mean_absolute_difference_as_percent_of_the_mean_size": 8.3, "mean_absolute_difference_in_changes_between_members_as_percent_of_their_mean_size": 25.4}, "HSE06-D3 against r²SCAN+rVV10": {"on_each_member's_sign": {"agree": 4, "disagree": 0}, "on_each_pair's_order": {"agree": 6, "disagree": 0}, "mean_difference": -0.185, "mean_absolute_difference_as_percent_of_the_mean_size": 32.3, "mean_absolute_difference_in_changes_between_members_as_percent_of_their_mean_size": 36.7}, "ωB97M-V against r²SCAN+rVV10": {"on_each_member's_sign": {"agree": 4, "disagree": 0}, "on_each_pair's_order": {"agree": 6, "disagree": 0}, "mean_difference": -0.0775, "mean_absolute_difference_as_percent_of_the_mean_size": 13.5, "mean_absolute_difference_in_changes_between_members_as_percent_of_their_mean_size": 25.4}}}]}